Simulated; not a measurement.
{"formula": "La2MgIr5B2", "space_group": "P4/mbm", "property": "orbital make-up of the electronic states", "method": {"name": "r²SCAN, with Löwdin's projections of the states", "program": "our DFT code", "known_error": "In our tests on 61 crystals, our DFT code and VASP agreed within 0.05 eV on a centre and 1 point on a share nine times in ten, but another choice of orbitals often changes a share by 10 to 60% of itself, and typically moves a centre by 0.1 eV, or by 0.3 for an early metal's d and 0.7 for a metal's p."}, "notes": ["Our DFT code projects the states on free atoms' orbitals, made orthogonal by Löwdin's method, and our own script averages over energy, so counts and shares are approximate.", "A shell's centre is the mean energy of the middle 80% of its filled states, over all its element's atoms, and its marks are the means around their 10% and 90% points. Its count includes its share of the bonds, so a formally empty shell has one too.", "Energies are from the Fermi level, and states are counted down to −12 eV, or −17 for La 5d and B 2p. A shell may have gaps between its marks, so its centre is a mean and needn't be a level. Weight in a distant band can pull a mark far out, and the centre too.", "Densities of states are of both spins, and are converged to about 5%, except beside narrow peaks and in dips. Those at the Fermi level are averaged over about 0.1 eV, so beside a steep edge they take in its tail.", "The rest of the states lies in shells that aren't named, such as most elements' outer s, or in no orbital, as between the atoms. Most metals' empty p shells aren't projected on, so their neighbours' counts and shares take in part of that weight.", "The d shell of La is wide enough to take in part of the neighbours' states, so its weight in the filled states and at the Fermi level can be too high.", "The f shell of La is empty in the free atom, so its count is mixed in from other states, and its weight in the filled states and at the Fermi level depends much on the projection.", "These states are calculated without spin–orbit coupling, which would split Ir 5d."], "structure": {"cell": {"a": 10.046, "c": 3.137}, "sites": [["La", "4g", 0.18, 0.68, 0], ["Mg", "2a", 0, 0, 0], ["Ir", "2c", 0, 0.5, 0.5], ["Ir", "8j", 0.0675, 0.2315, 0.5], ["B", "4g", 0.3808, 0.8808, 0]], "relaxed_in": "r²SCAN", "starting_structure": "a guess, made by putting other elements into a known structure and scaling its cell"}, "values": {"filled_shells": {"La 5d": {"electrons_per_atom": 2.4, "centre_eV": -3.51, "lower_mark_eV": -7.4, "upper_mark_eV": -1.0}, "La 4f": {"electrons_per_atom": 0.3, "centre_eV": -2.43, "lower_mark_eV": -4.6, "upper_mark_eV": -0.9}, "Ir 5d": {"electrons_per_atom": 7.9, "centre_eV": -2.97, "lower_mark_eV": -5.5, "upper_mark_eV": -1.3}, "B 2p": {"electrons_per_atom": 2.5, "centre_eV": -4.74, "lower_mark_eV": -7.5, "upper_mark_eV": -1.3}}, "states_at_the_fermi_level_per_eV_per_atom": 0.31, "mean_states_per_eV_per_atom_in_ranges_from_the_fermi_level": {"−1.5 to 0 eV": 0.54, "−0.3 to 0 eV": 0.33, "0 to 0.3 eV": 0.25, "0 to 1.5 eV": 0.4}, "shares_at_the_fermi_level_percent": {"Ir 5d": 50, "La 5d": 13, "B 2p": 11, "La 4f": 2, "the rest": 24}, "states_at_the_fermi_level_per_eV_per_atom_of_its_element": {"La 5d": 0.2, "La 4f": 0.035, "Ir 5d": 0.31, "B 2p": 0.17}}, "ground_state": {"method": "r²SCAN", "program": "our DFT code", "energy_above_hull_meV_per_atom": 190, "magnetic_order": "none"}, "notes_on_the_results": {"notes": ["Within 1.5 eV of the Fermi level the density of states, per eV and atom and averaged over about 0.1 eV, is highest (1.08) at the lower end of that range. Within 1.5 eV of the Fermi level it is lowest (0.22) at +0.20 eV."]}, "run_times": {"this_property": ["Our DFT code, r²SCAN single point with density of states (20 atoms, 176 k-points, 1,029-point k-mesh for the density of states): 50 s on 16 vCPUs (Intel Xeon)."]}}